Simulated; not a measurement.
{"material": "amorphous Ge₉As₈Se₈₃", "family": "chalcogenide glasses", "design": {"Ge": 9, "As": 8, "Sb": 0, "Si": 0, "Ga": 0, "chalcogens": {"Se": 100}}, "nominal_atomic_percent": {"Ge": 9, "As": 8, "Se": 83.0}, "method": "One small cell of this glass, which a learned potential quenched from the melt. r²SCAN-D3 in the DFT code relaxed the atoms without spin, in a cell whose volume the potential had set, and HSE06 was run on the result. A gap lies between a cell's highest filled and lowest empty levels at Γ. The gap without tail states leaves about four orbitals per hundred atoms out of each band. The formation energy is from the elements' crystals, with no correction. The quench is many orders of magnitude faster than any real melt's, and the glass has no hydrogen or pores, so a deposited film may be denser or lighter. This composition may crystallise or unmix when it is really melted. In tests r²SCAN-D3 lowered the potential's resting cells by 20 to 75 meV/atom, so the potential's structures are approximate.", "check_against_measurements": "None of these values has been checked against measurements.", "atoms_in_the_cell": {"As": 6, "Ge": 7, "Se": 64}, "shows_crystalline_order": false, "formation_energy_ev_per_atom": -0.024, "r2scan_gap_ev": 1.385, "r2scan_gap_without_tail_states_ev": 1.694, "hse06_gap_ev": 1.974, "hse06_gap_without_tail_states_ev": 2.305, "relaxation": {"converged": true, "steps": 45, "energy_change_ev": -4.347, "largest_force_left_ev_per_angstrom": 0.058}, "structure_from_the_learned_potential": {"cubic_cell_side_angstrom": 13.474, "positions_angstrom": {"As": [[7.397, 0.286, 5.224], [5.088, 4.836, 2.573], [10.595, 7.392, 9.843], [10.822, 7.078, 6.267], [0.354, 0.038, 6.555], [9.0, 2.068, 12.867]], "Ge": [[8.464, 10.03, 10.501], [8.077, 4.802, 1.666], [3.139, 1.85, 12.241], [6.481, 11.852, 8.078], [2.748, 7.406, 1.72], [10.998, 6.655, 1.457], [11.423, 12.964, 0.128]], "Se": [[6.147, 4.188, 0.465], [8.274, 11.771, 6.576], [12.47, 12.463, 3.429], [9.773, 12.884, 1.814], [0.664, 3.837, 7.33], [5.232, 9.033, 11.565], [5.11, 9.922, 7.7], [12.576, 6.217, 4.852], [7.624, 5.292, 7.323], [4.891, 12.625, 13.249], [2.462, 7.061, 6.676], [9.033, 4.305, 8.915], [12.057, 5.817, 12.94], [11.582, 12.75, 7.027], [2.649, 2.601, 7.032], [11.25, 1.417, 12.235], [12.264, 6.869, 8.19], [0.862, 11.925, 4.79], [5.806, 3.564, 10.388], [8.048, 0.033, 0.34], [10.576, 1.417, 6.87], [7.329, 12.087, 10.284], [0.006, 12.93, 1.358], [4.606, 6.34, 6.132], [12.181, 7.798, 11.685], [11.913, 8.765, 2.086], [11.17, 9.42, 5.667], [7.834, 4.57, 10.936], [11.356, 11.052, 12.192], [1.606, 9.062, 9.727], [9.757, 3.162, 1.428], [1.589, 5.522, 2.623], [5.063, 7.226, 2.194], [8.716, 6.956, 0.903], [2.177, 7.736, 12.892], [2.522, 6.986, 9.023], [10.15, 9.258, 3.564], [2.798, 2.449, 1.056], [7.166, 4.889, 3.848], [1.644, 0.041, 11.755], [0.386, 3.585, 10.987], [9.299, 10.058, 12.744], [10.238, 9.649, 8.998], [9.496, 1.44, 4.79], [3.708, 10.738, 2.257], [6.976, 8.196, 10.23], [11.223, 5.088, 3.279], [0.919, 10.116, 7.744], [4.197, 6.97, 11.989], [6.666, 1.78, 6.951], [2.855, 2.743, 4.682], [5.089, 0.326, 7.893], [1.924, 9.326, 2.878], [2.747, 3.583, 10.672], [5.237, 10.411, 4.013], [1.285, 4.222, 0.674], [3.143, 11.724, 11.957], [3.874, 10.816, 5.887], [5.404, 5.243, 8.181], [13.015, 2.614, 9.007], [5.872, 1.288, 3.198], [1.463, 12.301, 8.344], [3.857, 0.674, 4.135], [5.385, 1.152, 11.99]]}}, "structure_relaxed_by_dft": {"cubic_cell_side_angstrom": 13.474, "positions_angstrom": {"As": [[7.332, 0.946, 5.38], [5.223, 4.161, 2.942], [10.659, 7.281, 9.933], [10.674, 7.003, 6.13], [0.314, 0.105, 6.118], [8.867, 2.126, 12.77]], "Ge": [[8.664, 10.264, 10.516], [8.132, 4.547, 1.753], [3.067, 1.726, 12.052], [6.7, 12.099, 8.031], [3.014, 6.813, 1.863], [10.963, 6.54, 1.45], [11.4, 12.988, 13.456]], "Se": [[6.146, 3.87, 0.673], [7.937, 12.191, 6.004], [12.319, 13.155, 3.255], [9.696, 12.886, 1.637], [0.793, 3.841, 6.971], [5.892, 9.272, 12.524], [5.296, 10.147, 7.901], [12.508, 6.197, 4.791], [6.864, 6.848, 7.421], [4.107, 12.508, 0.106], [2.265, 6.652, 8.906], [8.34, 5.14, 8.012], [11.837, 5.6, 12.862], [11.604, 12.965, 7.038], [2.907, 2.93, 6.552], [10.843, 1.172, 11.827], [12.084, 6.707, 8.067], [0.526, 11.926, 4.386], [6.215, 3.071, 10.249], [7.918, 0.151, 0.29], [10.576, 1.573, 6.712], [8.111, 12.484, 9.921], [13.37, 0.15, 1.161], [3.266, 6.944, 6.772], [12.529, 7.429, 11.526], [11.846, 8.684, 1.965], [11.054, 9.371, 5.635], [8.1, 4.509, 10.263], [11.673, 10.881, 12.359], [0.613, 9.77, 9.846], [9.948, 3.101, 1.22], [1.296, 5.248, 2.431], [4.944, 6.538, 3.182], [8.617, 6.802, 1.194], [3.463, 6.475, 13.019], [2.666, 8.611, 10.08], [10.17, 9.36, 3.498], [2.841, 2.502, 0.825], [7.399, 4.348, 4.0], [1.248, 0.147, 11.664], [0.636, 3.711, 10.59], [9.517, 10.05, 12.728], [10.321, 9.488, 9.024], [9.57, 1.567, 4.612], [4.144, 10.133, 2.446], [6.761, 8.85, 10.355], [11.349, 4.914, 3.228], [0.576, 10.336, 7.604], [5.735, 6.992, 13.128], [6.537, 2.22, 7.992], [2.611, 2.169, 4.26], [5.084, 0.395, 8.061], [2.124, 8.897, 2.592], [3.004, 3.51, 10.487], [5.515, 9.722, 4.262], [1.023, 4.038, 0.463], [2.52, 11.653, 12.097], [4.234, 10.884, 5.937], [4.99, 5.413, 6.846], [13.388, 2.513, 8.702], [6.044, 0.69, 3.298], [1.746, 12.408, 7.651], [3.872, 0.237, 4.137], [5.111, 0.523, 12.02]]}}, "run_times": ["a learned potential's quench at 0.5 K/ps in LAMMPS, 4 melts to a run, 4 runs (400 atoms): 6,169 to 7,410 s each on 4 vCPUs (AMD EPYC).", "a learned potential's quench of 6 small cells in LAMMPS (78 atoms): 253 s on 4 vCPUs (AMD EPYC).", "r²SCAN-D3 relaxation, 6 runs (77 to 78 atoms): 410 to 934 s each on 16 vCPUs (AMD EPYC, Intel Xeon).", "r²SCAN-D3 single point, 6 runs (77 to 78 atoms): 10 to 27 s each on 16 vCPUs (AMD EPYC, Intel Xeon).", "HSE06 single point, 6 runs (77 to 78 atoms): 26 to 57 s each on 16 vCPUs (AMD EPYC, Intel Xeon)."]}